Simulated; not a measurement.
{"formula": "TlRa2BiO6", "space_group": "I4/m", "property": "Bader charges", "method": {"name": "r²SCAN, with Bader's analysis of the density", "program": "our DFT code", "known_error": "In our tests on over 100 crystals, our DFT code's and VASP's mean charges of an element differed by 0.01 e in the median, and by about 0.3 e at most, in perchlorates, where our DFT code's match a calculation with all the electrons."}, "notes": ["A Bader charge is not an oxidation state: in a salt it's usually smaller, and in an alloy it also counts how the atoms share the space.", "Our own script averages the atoms' charges, and gives any maximum of the density on a bond between two like atoms of a non-metal or metalloid to those atoms.", "The values leave out spin–orbit coupling.", "The remaining notes are on the crystal's structure and ground state.", "Nearly all the compounds of Ra from which the hull is built are copies of like elements' compounds, so a missing competing phase is likelier than usual."], "caution": "The crystal's structure or ground state is in some doubt; see the notes after the results.", "structure": {"cell": {"a": 6.111, "c": 8.788}, "sites": [["Tl", "2a", 0, 0, 0], ["Ra", "4d", 0, 0.5, 0.25], ["Bi", "2b", 0, 0, 0.5], ["O", "4e", 0, 0, 0.2605], ["O", "8h", 0.2264, 0.2868, 0]], "relaxed_in": "r²SCAN", "starting_structure": "a guess, made by putting other elements into another crystal's structure, with its cell estimated from like compounds, by learned potentials and a fit to DFT's volumes"}, "values": {"mean_charges_e": {"Tl": 1.64, "Ra": 1.64, "Bi": 2.53, "O": -1.24}, "mean_basin_volumes_Å3": {"Tl": 14.8, "Ra": 26.1, "Bi": 12.4, "O": 14.1}}, "ground_state": {"method": "r²SCAN", "program": "our DFT code", "energy_above_hull_meV_per_atom": 0, "magnetic_order": "none"}, "notes_on_the_results": {"notes": ["The remaining notes are on the crystal's structure and ground state.", "The crystal's relaxation began in space group P-1 with 10 atoms in the primitive cell, and ended within 0.03 Å of the higher symmetry of space group I4/m.", "In r²SCAN, a gap as narrow as this crystal's is often half the real one, or less."]}, "run_times": {"this_property": ["Our DFT code, r²SCAN single point with Bader charges (10 atoms, 6×6×6 k-mesh): 15 s on 16 vCPUs (Intel Xeon)."]}}